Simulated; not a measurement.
{"subject": "Diffusion of As in place of Si, with one Si vacancy, at charge 0, along the Σ7 (321)[-111] symmetric tilt boundary of Si (diamond)", "series": ["Vacancies, alone or with a guest, diffusing along the Σ7 (321)[-111] symmetric tilt boundary of Si (diamond), in which the moving element or its charge changes", "Diffusion of As in place of Si, with one Si vacancy, at charge 0, along grain boundaries of Si (diamond), in which the boundary changes"], "method": "Plane-wave PAW r²SCAN, at a cutoff of 390 eV, with no spin–orbit coupling, zero-point energy, tunnelling or entropy. The periodic cell has 252 sites and one defect, 12.2 Å from its images. Its size is fixed, as are the atoms at its second boundary, 15.3 Å away. The perfect crystal's cell has 216 sites, and meshes that are about as dense. A learned potential proposed the defect's forms and the hops between them, some of several atoms at once, within about 4.5 Å of the boundary. An optimiser of ours then relaxed on r²SCAN's forces the forms that might be lowest, and the forms and saddles of the lowest routes, aiming at 0.03 eV/Å, on 3 k-points and with a Gaussian smearing of 0.01 eV. It passed by those of the host's hops that the potential, corrected by the case's DFT results, put about 0.3 eV or more under their route's top. For some lesser hop it found only a path that stays under the route's top, and no saddle. Each relaxed hop was traced from end to end, in steps that move no atom by more than about 0.7 Å, so a short one may have no points but its ends and its top. No frequencies were calculated. Each energy is a single point on 3 k-points, with a search for lower electronic states, extrapolated from a smearing of 0.01 eV. In the hybrids that search is the program's lighter one. The other methods are such single points on r²SCAN's deciding structures, on 3 k-points, scaled to their own volume of Si: HSE06 (300 eV, lengths × 0.999), DD-PBE0 (300 eV, lengths × 1.0024) and PBEsol (300 eV, lengths × 0.9978). Lengths, charges and moments are r²SCAN's. DD-PBE0 is a dielectric-dependent hybrid, whose share of exact exchange, 0.085, is one over r²SCAN's electronic permittivity of the host. Levels are means over the k-points, counted from the perfect crystal's valence edge. One with little share near the defect is the host's. A route is a chain of hops that carries As on without end, at least partly along the named direction, and its migration barrier is its highest point over that defect's lowest form. A guest and its vacancy or extra atom travel together, within about half the cell's width, so routes on which they part are left out. Each migration barrier counts from the lowest state in its own cell, so where the boundary binds the mover it can have a higher one than the crystal and still carry more.", "known_errors": "In random cases with a gap, a second search, twice as hard and on another potential, changed the easiest direction's value by 0.14 eV on average (10% of the mean value), and by over 0.1 eV in 2 of 12, and the other direction's by 0.05 eV on average (3% of the mean value), and by over 0.1 eV in 1 of 10. In tests, mostly of metals' grain boundaries, a new search in a cell of about twice the area changed the easiest direction's value by 0.15 eV on average (8% of the mean value), and by over 0.1 eV in 7 of 12, and the other direction's by 0.13 eV on average (6% of the mean value), and by over 0.1 eV in 3 of 11. One ordered boundary or interface at 0 K isn't a real one, which is more disordered and has many routes.", "lab_check": "Too few measurements could be compared to pass or fail our migration barriers in semiconductors. The mean error of r²SCAN was 1.39 eV for 5 activation energies of guests in polycrystalline Si, two of them of one guest (51% of their size, with 4 of ours too low). A dopant's measured one includes the cost of forming the defect that carries it, which a migration barrier doesn't. Counted instead from the dopant on its site, as we did only afterwards, As's two values are 30 and 33% too low.", "clean_boundary": {"method": "r²SCAN", "crystal": "diamond", "sigma": 7, "disorientation_deg": 38.21, "energy_J_m2": 0.729, "excess_volume_A": 0.06, "work_of_separation_J_m2": 2.62, "roomiest_hole_radius_A": 2.76, "roomiest_hole_radius_in_the_bulk_A": 2.36, "repeat_in_coincidence_cells": 1, "found_by": "A search of 673 trials on interatomic potentials, ranked by the learned PET-MAD, varied the grains' slide, the boundary's number of atoms and its repeat, at the crystal's composition. r²SCAN relaxed the lowest candidates, and this is the lowest of those that ended soundly, or the simplest that ties with it."}, "gap_of_the_perfect_crystal_eV": {"r²SCAN": 0.77, "HSE06": 1.13, "DD-PBE0": 0.99, "PBEsol": 0.47}, "in_the_perfect_crystal": [{"defect": "As in place of Si, with one Si vacancy", "searched": {"PET-MAD": {"starts": 13, "forms": 4, "paths": 10}, "r²SCAN": {"forms": 3, "paths": 3, "further_tops_looked_at": 8}}, "forms": [{"form": "A", "As": {"neighbours_A": {"Si": [2.4, 2.4, 2.41]}, "next_atom_beyond_those_A": 3.55, "Voronoi_volume_A3": 24.2, "from_the_nearest_Si_site_A": 0.16, "Bader_charge_e": -0.92, "moment_muB": 0.02}, "emptiest_Si_site_before_it_was_emptied": {"neighbours_A": {"Si": [2.36, 2.36, 2.36, 2.36]}, "next_atom_beyond_those_A": 3.85, "Voronoi_volume_A3": 20.2}, "nearest_atom_to_that_site_now_A": 2.03, "As_to_that_A": 2.2, "levels": {"r²SCAN": {"highest_filled": {"eV": 0.03, "share_near_the_defect": 0.31}, "lowest_empty": {"eV": 0.67, "share_near_the_defect": 0.38}, "cell_moment_muB": 1.0}, "HSE06": {"highest_filled": {"eV": 0.08, "share_near_the_defect": 0.34}, "lowest_empty": {"eV": 1.01, "share_near_the_defect": 0.39}, "cell_moment_muB": 1.0}}, "over_the_lowest_form_eV": {"r²SCAN": 0.0}}, {"form": "B", "As": {"neighbours_A": {"Si": [2.4, 2.41, 2.42, 2.42]}, "next_atom_beyond_those_A": 3.72, "Voronoi_volume_A3": 21.1, "from_the_nearest_Si_site_A": 0.06, "Bader_charge_e": -1.19, "moment_muB": 0.0}, "emptiest_Si_site_before_it_was_emptied": {"neighbours_A": {"Si": [2.36, 2.36, 2.36, 2.36]}, "next_atom_beyond_those_A": 3.85, "Voronoi_volume_A3": 20.2}, "nearest_atom_to_that_site_now_A": 1.93, "As_to_that_A": 3.87, "levels": {"r²SCAN": {"highest_filled": {"eV": 0.18, "share_near_the_defect": 0.41}, "lowest_empty": {"eV": 0.69, "share_near_the_defect": 0.36}, "cell_moment_muB": 1.0}}, "over_the_lowest_form_eV": {"r²SCAN": 1.01}}, {"form": "C", "As": {"neighbours_A": {"Si": [2.42, 2.42, 2.43, 2.43]}, "next_atom_beyond_those_A": 3.84, "Voronoi_volume_A3": 21.4, "from_the_nearest_Si_site_A": 0.02, "Bader_charge_e": -1.21, "moment_muB": 0.0}, "emptiest_Si_site_before_it_was_emptied": {"neighbours_A": {"Si": [2.36, 2.36, 2.36, 2.36]}, "next_atom_beyond_those_A": 3.85, "Voronoi_volume_A3": 20.2}, "nearest_atom_to_that_site_now_A": 2.11, "As_to_that_A": 4.5, "levels": {"r²SCAN": {"highest_filled": {"eV": 0.19, "share_near_the_defect": 0.37}, "lowest_empty": {"eV": 0.77, "share_near_the_defect": 0.38}, "cell_moment_muB": 3.0}}, "over_the_lowest_form_eV": {"r²SCAN": 1.04}}], "main_hops": [{"hop": 1, "between_forms": ["A", "A"], "atoms_that_move_A": [["As", 2.04]], "As_at_the_top": {"neighbours_A": {"Si": [2.78, 2.79, 2.83, 2.83, 2.86, 2.86]}, "next_atom_beyond_those_A": 3.99, "Voronoi_volume_A3": 22.7, "Bader_charge_e": -0.28, "moment_muB": -0.02}, "levels": {"r²SCAN": {"highest_filled": {"eV": 0.05, "share_near_the_defect": 0.31}, "lowest_empty": {"eV": 0.41, "share_near_the_defect": 0.45}, "cell_moment_muB": -1.0}}, "top_over_its_two_ends_eV": {"r²SCAN": [1.08, 1.08]}, "top_over_the_lowest_form_eV": {"r²SCAN": 1.08}}, {"hop": 2, "between_forms": ["B", "A"], "atoms_that_move_A": [["Si", 1.73]], "Si_at_the_top": {"neighbours_A": {"Si": [2.42, 2.51], "As": [2.45]}, "next_atom_beyond_those_A": 2.98, "Voronoi_volume_A3": 22.0, "Bader_charge_e": 0.27, "moment_muB": -0.0}, "levels": {"r²SCAN": {"highest_filled": {"eV": 0.42, "share_near_the_defect": 0.45}, "lowest_empty": {"eV": 0.64, "share_near_the_defect": 0.46}}, "HSE06": {"highest_filled": {"eV": 0.36, "share_near_the_defect": 0.44}, "lowest_empty": {"eV": 0.83, "share_near_the_defect": 0.49}, "cell_moment_muB": 1.0}}, "top_over_its_two_ends_eV": {"r²SCAN": [0.12, 1.13]}, "top_over_the_lowest_form_eV": {"r²SCAN": 1.13}}, {"hop": 3, "between_forms": ["B", "C"], "atoms_that_move_A": [["Si", 1.69]], "Si_at_the_top": {"neighbours_A": {"Si": [2.4, 2.45, 2.46]}, "next_atom_beyond_those_A": 3.09, "Voronoi_volume_A3": 21.7, "Bader_charge_e": 0.15, "moment_muB": -0.09}, "levels": {"r²SCAN": {"highest_filled": {"eV": 0.22, "share_near_the_defect": 0.46}, "lowest_empty": {"eV": 0.71, "share_near_the_defect": 0.48}, "cell_moment_muB": -1.0}, "HSE06": {"highest_filled": {"eV": 0.31, "share_near_the_defect": 0.49}, "lowest_empty": {"eV": 1.03, "share_near_the_defect": 0.5}, "cell_moment_muB": 1.0}}, "top_over_its_two_ends_eV": {"r²SCAN": [0.13, 0.09]}, "top_over_the_lowest_form_eV": {"r²SCAN": 1.14}}], "lowest_route_in_any_direction": {"hops_in_a_repeat": 18, "repeat_A": 3.85, "highest_hop": 3, "migration_barrier_eV": {"r²SCAN": 1.14, "HSE06": 1.17, "DD-PBE0": 1.11, "PBEsol": 0.97}}}], "at_the_boundary": [{"defect": "As in place of Si, with one Si vacancy", "searched": {"PET-MAD": {"starts": 420, "forms": 331, "paths": 238}, "r²SCAN": {"forms": 29, "paths": 15, "further_tops_looked_at": 3}}, "forms": [{"form": "A", "As": {"height_A": 1.69, "neighbours_A": {"Si": [2.34, 2.34, 2.39]}, "next_atom_beyond_those_A": 3.18, "Voronoi_volume_A3": 23.1, "from_the_nearest_Si_site_A": 0.3, "moment_muB": 0.01}, "emptiest_Si_site_before_it_was_emptied": {"height_A": 1.15, "neighbours_A": {"Si": [2.3, 2.32, 2.32, 2.4]}, "next_atom_beyond_those_A": 3.24, "Voronoi_volume_A3": 19.6}, "nearest_atom_to_that_site_now_A": 1.78, "As_to_that_A": 2.04, "host_atoms_well_off_their_sites": 1, "levels": {"r²SCAN": {"highest_filled": {"eV": -0.01, "share_near_the_defect": 0.47}, "lowest_empty": {"eV": 0.8, "share_near_the_defect": 0.4}, "cell_moment_muB": 1.0}, "HSE06": {"highest_filled": {"eV": 0.07, "share_near_the_defect": 0.49}, "lowest_empty": {"eV": 1.13, "share_near_the_defect": 0.42}, "cell_moment_muB": 1.0}}, "over_the_lowest_form_eV": {"r²SCAN": 0.0}}, {"form": "B", "As": {"height_A": 0.55, "neighbours_A": {"Si": [2.33, 2.39, 2.39]}, "next_atom_beyond_those_A": 3.22, "Voronoi_volume_A3": 23.2, "from_the_nearest_Si_site_A": 1.07, "moment_muB": 0.01}, "emptiest_Si_site_before_it_was_emptied": {"height_A": 1.15, "neighbours_A": {"Si": [2.3, 2.32, 2.32, 2.4]}, "next_atom_beyond_those_A": 3.24, "Voronoi_volume_A3": 19.6}, "nearest_atom_to_that_site_now_A": 1.74, "As_to_that_A": 3.45, "levels": {"r²SCAN": {"highest_filled": {"eV": -0.02, "share_near_the_defect": 0.41}, "lowest_empty": {"eV": 0.83, "share_near_the_defect": 0.38}, "cell_moment_muB": 1.0}, "HSE06": {"highest_filled": {"eV": 0.06, "share_near_the_defect": 0.44}, "lowest_empty": {"eV": 1.17, "share_near_the_defect": 0.39}, "cell_moment_muB": 1.0}}, "over_the_lowest_form_eV": {"r²SCAN": 0.04}}, {"form": "C", "As": {"height_A": 0.11, "neighbours_A": {"Si": [2.27, 2.34, 2.45, 2.54]}, "next_atom_beyond_those_A": 3.08, "Voronoi_volume_A3": 20.1, "from_the_nearest_Si_site_A": 1.18, "moment_muB": 0.09}, "emptiest_Si_site_before_it_was_emptied": {"height_A": 1.15, "neighbours_A": {"Si": [2.3, 2.32, 2.32, 2.4]}, "next_atom_beyond_those_A": 3.24, "Voronoi_volume_A3": 19.6}, "nearest_atom_to_that_site_now_A": 1.8, "As_to_that_A": 3.35, "host_atoms_well_off_their_sites": 2, "levels": {"r²SCAN": {"highest_filled": {"eV": 0.53, "share_near_the_defect": 0.5}, "lowest_empty": {"eV": 0.92, "share_near_the_defect": 0.34}, "cell_moment_muB": 1.0}}, "over_the_lowest_form_eV": {"r²SCAN": 1.91}}], "main_hops": [{"hop": 1, "between_forms": ["one that isn't listed", "one that isn't listed"], "atoms_that_move_A": [["As", 2.31], ["Si", 1.92]], "As_at_the_top": {"height_A": 2.11, "neighbours_A": {"Si": [2.56, 2.72, 2.72, 2.8, 2.81]}, "next_atom_beyond_those_A": 3.69, "Voronoi_volume_A3": 24.2, "moment_muB": 0.02}, "levels": {"r²SCAN": {"highest_filled": {"eV": -0.1, "share_near_the_defect": 0.34}, "lowest_empty": {"eV": 0.42, "share_near_the_defect": 0.49}, "cell_moment_muB": 1.0}}, "top_over_the_lowest_form_eV": {"r²SCAN": 2.74}}, {"hop": 2, "between_forms": ["A", "C"], "atoms_that_move_A": [["As", 1.99], ["Si", 1.78]], "As_at_the_top": {"height_A": 0.8, "neighbours_A": {"Si": [2.29, 2.44, 2.45]}, "next_atom_beyond_those_A": 2.97, "Voronoi_volume_A3": 20.0, "moment_muB": 0.13}, "levels": {"r²SCAN": {"highest_filled": {"eV": 0.39, "share_near_the_defect": 0.54}, "lowest_empty": {"eV": 0.8, "share_near_the_defect": 0.46}, "cell_moment_muB": 1.0}, "HSE06": {"highest_filled": {"eV": 0.52, "share_near_the_defect": 0.56}, "lowest_empty": {"eV": 1.15, "share_near_the_defect": 0.46}, "cell_moment_muB": 1.0}}, "top_over_its_two_ends_eV": {"r²SCAN": [2.82, 0.91]}, "top_over_the_lowest_form_eV": {"r²SCAN": 2.82}}], "lowest_route_along_[-111]": {"hops_in_a_repeat": 33, "repeat_A": {"[-111]": 3.14, "[1-45]": 5.88}, "highest_hop": 2, "migration_barrier_eV": {"r²SCAN": 2.82, "HSE06": 2.81, "DD-PBE0": 2.58, "PBEsol": 2.28}}, "lowest_route_along_[1-45]": {"hops_in_a_repeat": 33, "repeat_A": {"[-111]": 3.14, "[1-45]": 5.88}, "highest_hop": 2, "migration_barrier_eV": {"r²SCAN": 2.82, "HSE06": 2.81, "DD-PBE0": 2.58, "PBEsol": 2.28}}}], "result": {"in the perfect crystal": {"migration_barrier_eV": {"r²SCAN": 1.14, "HSE06": 1.17, "DD-PBE0": 1.11, "PBEsol": 0.97}}, "along [-111]": {"migration_barrier_eV": {"r²SCAN": 2.82, "HSE06": 2.81, "DD-PBE0": 2.58, "PBEsol": 2.28}}, "along [1-45]": {"migration_barrier_eV": {"r²SCAN": 2.82, "HSE06": 2.81, "DD-PBE0": 2.58, "PBEsol": 2.28}}, "segregation_energy_eV_negative_if_bound": {"r²SCAN": -2.44, "HSE06": -2.52, "DD-PBE0": -2.31, "PBEsol": -2.12}, "easiest_top_over_the_lowest_state_in_the_perfect_crystal_eV": {"r²SCAN": 0.38, "HSE06": 0.29, "DD-PBE0": 0.27, "PBEsol": 0.16}, "easiest_direction_less_the_perfect_crystal_eV": {"r²SCAN": 1.68, "HSE06": 1.63, "DD-PBE0": 1.47, "PBEsol": 1.32}, "agreement": "The methods agree on the sign. In r²SCAN, HSE06, DD-PBE0 and PBEsol the migration barrier is higher along the boundary. They span 0.36 eV, or 21% of the largest.", "with_the_segregation_energy_counted": {"about": "That difference plus the segregation energy is the change in the activation energy of the flux that this defect carries, while it's dilute and in equilibrium with the perfect crystal. A strongly bound one soon fills its sites, and then gains less. Another defect may carry more.", "easiest_direction_less_the_perfect_crystal_eV": {"r²SCAN": -0.76, "HSE06": -0.88, "DD-PBE0": -0.84, "PBEsol": -0.81}, "agreement": "The methods agree on the sign. In r²SCAN, HSE06, DD-PBE0 and PBEsol that flux has a lower activation energy along the boundary. They span 0.12 eV, or 14% of the largest."}, "log10_rates": {"about": "The common logarithm of (kT/h) exp(−E/kT), per second, with that migration barrier as E. The prefactor is assumed, and entropies and correlation are left out, so it may be off by a few powers of ten. It's for a defect that is already there.", "at_400_C": {"easiest direction": {"r²SCAN": -8.0, "HSE06": -7.9, "DD-PBE0": -6.2, "PBEsol": -3.9, "spread": 4.1}, "perfect crystal": {"r²SCAN": 4.6, "HSE06": 4.4, "DD-PBE0": 4.8, "PBEsol": 5.9, "spread": 1.5}}, "at_1000_C": {"easiest direction": {"r²SCAN": 2.3, "HSE06": 2.3, "DD-PBE0": 3.2, "PBEsol": 4.4, "spread": 2.1}, "perfect crystal": {"r²SCAN": 8.9, "HSE06": 8.8, "DD-PBE0": 9.0, "PBEsol": 9.6, "spread": 0.8}}}}, "structures": {"of": "As in place of Si, with one Si vacancy, at the boundary, relaxed in r²SCAN", "cell_A": [[12.5729, -5.8805, 0.0], [3.1432, 11.7609, 0.0], [0.0, 0.0, 30.6674]], "boundary_at_z_A": 15.33, "symbols": "Si Si Si Si Si Si Si Si Si Si Si Si Si Si Si Si Si Si Si Si Si Si Si Si Si Si Si Si Si Si Si Si Si Si Si Si Si Si Si Si Si Si Si Si Si Si Si Si Si Si Si Si Si Si Si Si Si Si Si Si Si Si Si Si Si Si Si Si Si Si Si Si Si Si Si Si Si Si Si Si Si Si Si Si Si Si Si Si Si Si Si Si Si Si Si Si Si Si Si Si Si Si Si Si Si Si Si Si Si Si Si Si Si Si Si Si Si Si Si Si Si Si Si Si Si Si Si Si Si Si Si Si Si Si Si Si Si Si Si Si Si Si Si Si Si Si Si Si Si Si Si Si Si Si Si Si Si Si Si Si Si Si Si Si Si Si Si Si Si Si Si Si Si Si Si Si Si Si Si Si Si Si Si Si Si Si Si Si Si Si Si Si Si Si Si Si Si Si Si Si Si Si Si Si Si Si Si Si Si Si Si Si Si Si Si Si Si Si Si Si Si Si Si Si Si Si Si Si Si Si Si Si Si Si Si Si Si Si Si Si Si Si Si Si Si Si Si Si Si Si As", "lowest_form_A": [[3.54, 4.11, 0.16], [2.74, 6.13, 0.96], [0.42, 6.31, 1.09], [0.44, 2.55, 1.24], [-0.37, 8.4, 1.69], [2.58, 3.0, 29.02], [0.3, 2.9, 29.39], [0.38, 6.83, 29.52], [2.65, 7.54, 29.79], [2.7, 9.84, 30.5], [12.96, 4.11, 0.16], [12.17, 6.13, 0.96], [9.85, 6.31, 1.09], [9.87, 2.55, 1.24], [9.06, 8.4, 1.69], [12.01, 3.0, 29.02], [9.72, 2.9, 29.39], [9.81, 6.83, 29.52], [12.08, 7.54, 29.79], [12.13, 9.84, 30.5], [9.82, 9.99, 0.16], [9.02, 12.01, 0.96], [6.7, 12.19, 1.09], [6.73, 8.43, 1.24], [5.92, 14.28, 1.69], [8.86, 8.88, 29.02], [6.58, 8.78, 29.39], [6.67, 12.71, 29.52], [8.94, 13.42, 29.79], [8.99, 15.72, 30.5], [3.5, 10.38, 2.04], [-0.45, 4.5, 2.22], [-0.32, 0.8, 2.74], [3.64, 6.69, 3.0], [2.75, 8.79, 3.62], [0.4, 8.82, 3.82], [0.4, 4.98, 4.39], [2.77, 5.04, 4.46], [0.42, 1.2, 5.01], [-0.38, 7.08, 5.18], [3.56, 9.21, 5.8], [-0.38, 3.28, 5.83], [2.77, 11.3, 6.53], [3.55, 5.45, 6.62], [2.76, 7.56, 7.29], [0.41, 7.51, 7.36], [0.4, 3.69, 8.02], [2.75, 3.74, 8.04], [-2.74, 5.79, 8.75], [-0.38, 5.79, 8.76], [-0.4, 2.01, 9.48], [3.55, 7.99, 9.46], [3.52, 4.16, 10.22], [2.74, 10.06, 10.27], [2.78, 6.31, 10.9], [0.43, 6.18, 10.93], [-0.39, 8.27, 11.56], [0.36, 2.4, 11.66], [-0.42, 4.5, 12.36], [3.51, 10.48, 12.5], [3.54, 6.79, 13.07], [-0.37, 0.83, 13.29], [2.73, 8.84, 14.0], [2.76, 4.91, 14.17], [0.49, 4.23, 14.46], [0.49, 1.94, 15.2], [-0.44, 7.73, 15.44], [0.39, 5.69, 16.24], [2.72, 5.47, 16.41], [2.71, 9.23, 16.51], [3.53, 3.39, 17.02], [-0.39, 1.4, 17.37], [3.6, 7.28, 17.51], [3.46, 10.98, 18.03], [-0.49, 5.11, 18.29], [0.38, 3.0, 18.93], [2.74, 2.96, 19.13], [2.75, 6.8, 19.67], [0.38, 6.81, 19.67], [2.72, 10.56, 20.3], [3.55, 4.71, 20.44], [-0.41, 2.57, 21.1], [3.5, 8.48, 21.12], [0.37, 0.47, 21.83], [-0.4, 6.36, 21.86], [0.39, 4.24, 22.55], [2.75, 4.27, 22.62], [2.72, 8.05, 23.31], [0.37, 8.02, 23.34], [5.87, 5.94, 24.05], [3.51, 5.96, 24.08], [3.51, 9.73, 24.76], [-0.4, 3.8, 24.74], [-0.41, 7.58, 25.52], [0.38, 1.71, 25.56], [0.35, 5.44, 26.22], [2.71, 5.54, 26.26], [3.51, 3.43, 26.92], [2.74, 9.31, 26.93], [3.56, 7.23, 27.68], [-0.4, 1.28, 27.8], [-0.44, 4.96, 28.41], [3.48, 10.91, 28.5], [12.93, 10.37, 2.07], [8.98, 4.5, 2.22], [9.11, 0.8, 2.75], [13.06, 6.69, 3.0], [12.18, 8.77, 3.67], [9.83, 8.81, 3.82], [9.83, 4.98, 4.39], [12.2, 5.04, 4.46], [9.85, 1.2, 5.02], [9.06, 7.07, 5.19], [12.98, 9.18, 5.87], [9.06, 3.29, 5.83], [12.2, 11.3, 6.54], [12.98, 5.44, 6.64], [12.2, 7.52, 7.41], [9.84, 7.49, 7.38], [9.84, 3.7, 8.02], [12.19, 3.75, 8.07], [6.7, 5.82, 8.76], [9.07, 5.78, 8.82], [9.04, 2.01, 9.46], [12.96, 7.89, 9.65], [12.96, 4.18, 10.26], [12.18, 10.03, 10.29], [12.22, 6.23, 11.25], [9.87, 6.21, 11.03], [9.06, 8.33, 11.61], [9.82, 2.42, 11.63], [9.02, 4.49, 12.4], [12.98, 10.46, 12.5], [12.99, 6.67, 13.61], [9.07, 0.81, 13.19], [10.01, 8.8, 13.68], [12.29, 8.89, 14.13], [9.22, 4.02, 14.66], [9.8, 1.83, 15.21], [9.03, 7.66, 15.45], [9.98, 5.64, 16.08], [12.32, 5.66, 15.8], [12.12, 9.28, 16.59], [12.94, 3.56, 16.79], [9.06, 1.35, 17.42], [12.98, 7.25, 17.42], [12.9, 10.97, 18.11], [9.08, 5.12, 18.2], [9.84, 3.01, 18.91], [12.19, 3.07, 18.98], [12.17, 6.78, 19.63], [9.81, 6.73, 19.75], [12.15, 10.56, 20.35], [12.95, 4.71, 20.45], [9.02, 2.57, 21.08], [12.94, 8.46, 21.1], [9.81, 0.48, 21.83], [9.02, 6.31, 21.91], [9.8, 4.2, 22.6], [12.16, 4.26, 22.63], [12.16, 8.04, 23.29], [9.8, 8.01, 23.34], [15.3, 5.94, 24.04], [12.94, 5.96, 24.07], [12.95, 9.72, 24.73], [9.02, 3.77, 24.77], [9.02, 7.57, 25.53], [9.81, 1.7, 25.58], [9.78, 5.43, 26.23], [12.14, 5.53, 26.25], [12.94, 3.43, 26.92], [12.17, 9.31, 26.92], [12.99, 7.23, 27.67], [9.03, 1.27, 27.81], [8.99, 4.96, 28.41], [12.92, 10.91, 28.5], [9.79, 16.26, 2.05], [5.84, 10.38, 2.21], [5.97, 6.68, 2.74], [9.93, 12.57, 3.0], [9.04, 14.67, 3.63], [6.69, 14.7, 3.82], [6.69, 10.86, 4.38], [9.06, 10.92, 4.45], [6.71, 7.08, 5.01], [5.9, 12.95, 5.16], [9.85, 15.09, 5.8], [5.92, 9.17, 5.81], [9.06, 17.19, 6.54], [9.84, 11.32, 6.61], [9.05, 13.44, 7.28], [6.69, 13.38, 7.33], [6.7, 9.59, 8.0], [9.06, 9.62, 8.04], [3.54, 11.69, 8.74], [5.91, 11.68, 8.76], [5.91, 7.92, 9.44], [9.82, 13.86, 9.45], [9.83, 10.06, 10.22], [9.02, 15.93, 10.26], [9.06, 12.2, 10.92], [6.7, 12.1, 10.94], [5.88, 14.19, 11.62], [6.68, 8.33, 11.62], [5.84, 10.4, 12.36], [9.82, 16.37, 12.47], [9.86, 12.69, 13.08], [5.91, 6.74, 13.18], [6.86, 14.62, 13.68], [9.15, 14.75, 14.06], [9.03, 10.83, 14.18], [6.77, 10.12, 14.46], [6.72, 7.81, 15.15], [5.93, 13.55, 15.51], [6.7, 11.52, 16.29], [9.01, 11.33, 16.42], [9.02, 15.12, 16.55], [9.79, 9.23, 17.01], [5.94, 7.28, 17.35], [9.87, 13.15, 17.54], [9.85, 16.87, 17.99], [5.78, 10.96, 18.32], [6.67, 8.86, 18.94], [9.02, 8.83, 19.14], [9.02, 12.67, 19.7], [6.65, 12.61, 19.77], [9.05, 16.45, 20.27], [9.8, 10.58, 20.48], [5.86, 8.43, 21.11], [9.8, 14.36, 21.11], [6.66, 6.34, 21.83], [5.87, 12.19, 21.93], [6.66, 10.08, 22.6], [9.01, 10.14, 22.65], [9.02, 13.93, 23.3], [6.66, 13.9, 23.34], [12.16, 11.83, 24.04], [9.8, 11.84, 24.07], [9.8, 15.6, 24.76], [5.87, 9.65, 24.77], [5.88, 13.46, 25.52], [6.67, 7.58, 25.58], [6.64, 11.32, 26.23], [9.0, 11.42, 26.26], [9.8, 9.31, 26.91], [9.02, 15.19, 26.93], [9.84, 13.11, 27.68], [5.88, 7.16, 27.81], [5.84, 10.84, 28.41], [9.77, 16.79, 28.51], [0.38, 8.99, 13.65]], "top_of_the_easiest_route_A": [[3.54, 4.11, 0.16], [2.74, 6.13, 0.96], [0.42, 6.31, 1.09], [0.44, 2.55, 1.24], [-0.37, 8.4, 1.69], [2.58, 3.0, 29.02], [0.3, 2.9, 29.39], [0.38, 6.83, 29.52], [2.65, 7.54, 29.79], [2.7, 9.84, 30.5], [12.96, 4.11, 0.16], [12.17, 6.13, 0.96], [9.85, 6.31, 1.09], [9.87, 2.55, 1.24], [9.06, 8.4, 1.69], [12.01, 3.0, 29.02], [9.72, 2.9, 29.39], [9.81, 6.83, 29.52], [12.08, 7.54, 29.79], [12.13, 9.84, 30.5], [9.82, 9.99, 0.16], [9.02, 12.01, 0.96], [6.7, 12.19, 1.09], [6.73, 8.43, 1.24], [5.92, 14.28, 1.69], [8.86, 8.88, 29.02], [6.58, 8.78, 29.39], [6.67, 12.71, 29.52], [8.94, 13.42, 29.79], [8.99, 15.72, 30.5], [3.49, 10.38, 2.06], [-0.45, 4.5, 2.23], [-0.34, 0.8, 2.75], [3.62, 6.69, 3.01], [2.73, 8.79, 3.64], [0.38, 8.81, 3.83], [0.38, 4.98, 4.41], [2.75, 5.04, 4.47], [0.38, 1.21, 5.04], [-0.4, 7.08, 5.2], [3.53, 9.21, 5.82], [-0.4, 3.3, 5.86], [2.72, 11.3, 6.55], [3.52, 5.45, 6.64], [2.73, 7.56, 7.32], [0.37, 7.52, 7.39], [0.36, 3.73, 8.07], [2.72, 3.74, 8.06], [-2.77, 5.8, 8.75], [-0.4, 5.84, 8.86], [-0.43, 2.02, 9.5], [3.5, 7.98, 9.49], [3.48, 4.18, 10.25], [2.65, 10.03, 10.32], [2.74, 6.33, 10.97], [0.37, 6.29, 11.08], [-0.6, 8.34, 11.76], [0.33, 2.41, 11.68], [-0.44, 4.52, 12.4], [3.38, 10.41, 12.58], [3.69, 6.74, 13.1], [-0.39, 0.82, 13.31], [2.95, 8.71, 14.23], [2.81, 4.89, 14.18], [0.54, 4.21, 14.48], [0.5, 1.92, 15.23], [-0.89, 8.68, 14.14], [0.63, 5.66, 16.27], [2.91, 5.38, 16.44], [2.79, 9.26, 16.6], [3.66, 3.29, 17.05], [-0.33, 1.41, 17.4], [3.65, 7.26, 17.54], [3.52, 11.0, 18.11], [-0.42, 5.17, 18.28], [0.46, 3.04, 18.91], [2.8, 2.94, 19.15], [2.79, 6.79, 19.69], [0.43, 6.86, 19.67], [2.76, 10.57, 20.34], [3.6, 4.7, 20.46], [-0.37, 2.58, 21.08], [3.55, 8.48, 21.13], [0.41, 0.48, 21.83], [-0.37, 6.39, 21.85], [0.42, 4.26, 22.54], [2.79, 4.26, 22.63], [2.75, 8.05, 23.32], [0.4, 8.03, 23.33], [5.9, 5.93, 24.04], [3.54, 5.96, 24.08], [3.54, 9.73, 24.76], [-0.38, 3.8, 24.73], [-0.39, 7.58, 25.52], [0.4, 1.72, 25.56], [0.37, 5.44, 26.22], [2.73, 5.54, 26.26], [3.52, 3.43, 26.92], [2.75, 9.32, 26.93], [3.57, 7.24, 27.68], [-0.39, 1.28, 27.8], [-0.43, 4.96, 28.4], [3.49, 10.92, 28.5], [12.92, 10.37, 2.07], [8.97, 4.5, 2.21], [9.1, 0.8, 2.74], [13.05, 6.68, 3.02], [12.17, 8.77, 3.67], [9.82, 8.81, 3.83], [9.81, 4.97, 4.38], [12.18, 5.04, 4.48], [9.83, 1.2, 5.02], [9.03, 7.06, 5.18], [12.96, 9.18, 5.87], [9.03, 3.29, 5.81], [12.17, 11.29, 6.54], [12.93, 5.42, 6.67], [12.16, 7.52, 7.41], [9.81, 7.49, 7.36], [9.79, 3.7, 8.01], [12.14, 3.74, 8.14], [6.66, 5.82, 8.76], [9.03, 5.79, 8.8], [8.91, 2.0, 9.37], [12.93, 7.9, 9.65], [12.87, 4.16, 10.38], [12.16, 10.03, 10.28], [12.18, 6.26, 11.25], [9.83, 6.21, 10.99], [9.03, 8.33, 11.6], [9.66, 2.39, 11.52], [8.98, 4.48, 12.33], [12.95, 10.47, 12.49], [12.98, 6.7, 13.59], [8.92, 0.79, 13.09], [9.99, 8.78, 13.66], [12.27, 8.91, 14.12], [9.72, 4.06, 14.49], [9.72, 1.77, 15.04], [9.06, 7.65, 15.45], [10.05, 5.66, 16.09], [12.38, 5.71, 15.81], [12.17, 9.28, 16.58], [13.0, 3.56, 16.59], [9.17, 1.35, 17.33], [13.05, 7.28, 17.42], [12.97, 10.98, 18.07], [9.12, 5.11, 18.18], [9.9, 3.0, 18.86], [12.25, 3.08, 18.82], [12.22, 6.78, 19.61], [9.86, 6.72, 19.74], [12.21, 10.56, 20.32], [12.98, 4.69, 20.38], [9.08, 2.56, 21.05], [12.99, 8.47, 21.08], [9.85, 0.48, 21.82], [9.06, 6.3, 21.9], [9.84, 4.2, 22.58], [12.2, 4.26, 22.58], [12.19, 8.04, 23.27], [9.84, 8.01, 23.33], [15.33, 5.95, 24.04], [12.97, 5.95, 24.04], [12.98, 9.72, 24.73], [9.04, 3.77, 24.75], [9.04, 7.57, 25.52], [9.83, 1.7, 25.57], [9.8, 5.43, 26.22], [12.16, 5.53, 26.23], [12.95, 3.43, 26.92], [12.19, 9.31, 26.91], [12.99, 7.23, 27.67], [9.04, 1.27, 27.81], [9.0, 4.96, 28.4], [12.92, 10.91, 28.5], [9.78, 16.26, 2.05], [5.83, 10.38, 2.21], [5.95, 6.68, 2.74], [9.91, 12.57, 3.0], [9.02, 14.67, 3.62], [6.66, 14.7, 3.83], [6.67, 10.86, 4.38], [9.04, 10.92, 4.45], [6.69, 7.08, 5.02], [5.86, 12.95, 5.17], [9.81, 15.09, 5.8], [5.89, 9.17, 5.82], [9.03, 17.19, 6.54], [9.81, 11.32, 6.62], [8.97, 13.43, 7.26], [6.62, 13.38, 7.35], [6.66, 9.59, 8.01], [9.02, 9.62, 8.03], [3.47, 11.68, 8.78], [5.83, 11.66, 8.77], [5.87, 7.91, 9.46], [9.71, 13.84, 9.43], [9.8, 10.05, 10.2], [8.98, 15.93, 10.27], [8.95, 12.16, 10.88], [6.59, 12.06, 10.96], [5.85, 14.18, 11.62], [6.66, 8.33, 11.62], [5.74, 10.35, 12.4], [9.82, 16.33, 12.48], [9.74, 12.64, 13.02], [6.01, 6.69, 13.18], [6.86, 14.59, 13.68], [9.13, 14.7, 14.04], [8.98, 10.8, 14.16], [6.73, 10.07, 14.48], [6.75, 7.78, 15.17], [5.95, 13.52, 15.52], [6.73, 11.48, 16.31], [9.05, 11.32, 16.4], [9.1, 15.07, 16.54], [9.84, 9.22, 17.0], [5.98, 7.26, 17.37], [9.97, 13.11, 17.5], [9.89, 16.85, 17.99], [5.84, 10.96, 18.35], [6.72, 8.85, 18.95], [9.07, 8.83, 19.13], [9.09, 12.66, 19.68], [6.72, 12.6, 19.79], [9.1, 16.44, 20.27], [9.86, 10.57, 20.47], [5.91, 8.42, 21.12], [9.86, 14.36, 21.1], [6.7, 6.33, 21.83], [5.91, 12.19, 21.94], [6.7, 10.08, 22.6], [9.06, 10.13, 22.64], [9.05, 13.93, 23.29], [6.69, 13.9, 23.35], [12.19, 11.83, 24.03], [9.83, 11.84, 24.07], [9.83, 15.6, 24.75], [5.9, 9.65, 24.77], [5.9, 13.46, 25.53], [6.69, 7.57, 25.58], [6.66, 11.31, 26.23], [9.02, 11.41, 26.25], [9.81, 9.31, 26.91], [9.04, 15.19, 26.93], [9.85, 13.11, 27.68], [5.9, 7.15, 27.81], [5.85, 10.84, 28.41], [9.78, 16.79, 28.5], [0.94, 7.36, 14.53]]}, "run_times": ["search for forms and paths on the learned potential PET-MAD (251 atoms): 6,459 s on 16 vCPUs (AMD EPYC).", "r²SCAN relaxations of forms, paths and saddles in the DFT code, 57 runs (215 to 251 atoms): 178 to 5,968 s each on 16 vCPUs (AMD EPYC, Intel Xeon).", "search for forms and paths on the learned potential PET-MAD, 12 runs (215 to 251 atoms): 4 to 1,091 s each on 8 vCPUs (AMD EPYC).", "r²SCAN single point, with a search for lower electronic states, in the DFT code, 12 runs (215 to 252 atoms): 14 to 43 s each on one H200.", "HSE06 stresses of the perfect crystal, for its lattice, in the DFT code (2 atoms): 7 s on 16 vCPUs (AMD EPYC).", "HSE06 single point, with a search for lower electronic states, in the DFT code, 7 runs (215 to 252 atoms): 27 to 51 s each on one H200.", "r²SCAN electronic permittivity of the perfect crystal (2 atoms): 3 s on 16 vCPUs (AMD EPYC).", "DD-PBE0 stresses of the perfect crystal, for its lattice, in the DFT code (2 atoms): 12 s on 16 vCPUs (AMD EPYC).", "DD-PBE0 single point, with a search for lower electronic states, in the DFT code, 7 runs (215 to 251 atoms): 28 to 47 s each on one H200.", "PBEsol stresses of the perfect crystal, for its lattice, in the DFT code (2 atoms): 3 s on 16 vCPUs (AMD EPYC).", "PBEsol single point, with a search for lower electronic states, in the DFT code, 7 runs (215 to 252 atoms): 182 to 634 s each on 8 vCPUs (AMD EPYC).", "DD-PBE0 single point, with a search for lower electronic states, in the DFT code (252 atoms): 29 s on one H100.", "r²SCAN band edges of the perfect crystal (2 atoms): 3 s on 16 vCPUs (AMD EPYC).", "HSE06 band edges of the perfect crystal (2 atoms): 5 s on 16 vCPUs (AMD EPYC).", "DD-PBE0 band edges of the perfect crystal (2 atoms): 5 s on 16 vCPUs (AMD EPYC).", "PBEsol band edges of the perfect crystal (2 atoms): 3 s on 16 vCPUs (AMD EPYC).", "PBEsol single point, with a search for lower electronic states, in the DFT code, in which at least one calculation stopped for want of memory (215 atoms): 534 s on 8 vCPUs (AMD EPYC).", "PBEsol single point, with a search for lower electronic states, in the DFT code (215 atoms): 275 s on 16 vCPUs (AMD EPYC).", "r²SCAN single point, with a search for lower electronic states, in the DFT code (216 atoms): 206 s on 16 vCPUs (AMD EPYC).", "HSE06 single point, with a search for lower electronic states, in the DFT code (216 atoms): 27 s on one H100."]}